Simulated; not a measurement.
{"formula": "Ni8RuS8", "space_group": "Fm-3m", "property": "Bader charges", "method": {"name": "r²SCAN, with Bader's analysis of the density", "program": "our DFT code", "known_error": "In our tests on over 100 crystals, our DFT code's and VASP's mean charges of an element differed by 0.01 e in the median, and by about 0.3 e at most, in perchlorates, where our DFT code's match a calculation with all the electrons."}, "notes": ["A Bader charge is not an oxidation state: in a salt it's usually smaller, and in an alloy it also counts how the atoms share the space.", "Our own script averages the atoms' charges, and gives any maximum of the density on a bond between two like atoms of a non-metal or metalloid to those atoms.", "Electrons between the atoms, as in an electride, count as an atom's unless the density has a maximum there."], "caution": "The crystal's structure or ground state is in some doubt; see the notes after the results.", "structure": {"cell": {"a": 9.94}, "sites": [["Ni", "32f", 0.3737, 0.3737, 0.3737], ["Ru", "4a", 0, 0, 0], ["S", "8c", 0.25, 0.25, 0.25], ["S", "24e", 0.2401, 0, 0]], "relaxed_in": "r²SCAN", "starting_structure": "a guess, made by putting other elements into another crystal's structure, and relaxing or resizing it with learned potentials"}, "values": {"mean_charges_e": {"Ni": 0.49, "Ru": 0.72, "S": -0.58}, "mean_basin_volumes_Å3": {"Ni": 10.9, "Ru": 14.5, "S": 18.0}}, "ground_state": {"method": "r²SCAN", "program": "our DFT code", "energy_above_hull_meV_per_atom": 0, "magnetic_order": "ferromagnetic", "kind_of_order_is_decided_in_this_method": false}, "notes_on_the_results": {"notes": ["The remaining notes are on the crystal's structure and ground state.", "The magnetic order is undecided, since the lowest states are too close to rank with confidence. DFT often gives a metal weak moments that the real one lacks, so this one's may not be real."]}, "run_times": {"this_property": ["Our DFT code, r²SCAN single point with Bader charges (17 atoms, 432 k-points, spin-polarised): 26 s on 16 vCPUs (AMD EPYC)."]}}